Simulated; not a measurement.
{"formula": "Zr7S12", "space_group": "P-1", "property": "Bader charges", "method": {"name": "r²SCAN, with Bader's analysis of the density", "program": "our DFT code", "known_error": "In our tests on over 100 crystals, our DFT code's and VASP's mean charges of an element differed by 0.01 e in the median, and by about 0.3 e at most, in perchlorates, where our DFT code's match a calculation with all the electrons."}, "notes": ["Sites are numbered by element in the order of the structure's list, and are given only where an element's atoms differ by 0.05 e or more.", "A Bader charge is not an oxidation state: in a salt it's usually smaller, and in an alloy it also counts how the atoms share the space.", "Our own script averages the atoms' charges, and gives any maximum of the density on a bond between two like atoms of a non-metal or metalloid to those atoms.", "Electrons between the atoms, as in an electride, count as an atom's unless the density has a maximum there."], "structure": {"cell": {"a": 7.314, "b": 9.64, "c": 12.302, "alpha": 80.42, "beta": 89.78, "gamma": 79.12}, "sites": [["Zr", "1a", 0, 0, 0], ["Zr", "1d", 0.5, 0, 0], ["Zr", "2i", 0.0787, 0.6673, 0.4964], ["Zr", "2i", 0.1688, 0.3264, 0.9979], ["Zr", "2i", 0.2527, 1.0034, 0.5008], ["Zr", "2i", 0.3184, 0.7253, 0.7342], ["Zr", "2i", 0.3344, 0.6669, 0.0116], ["Zr", "2i", 0.4185, 0.3392, 0.4985], ["S", "2i", 0.0301, 0.8635, 0.6264], ["S", "2i", 0.0578, 0.7524, 0.1242], ["S", "2i", 0.1109, 0.5846, 0.8796], ["S", "2i", 0.1311, 0.4704, 0.3781], ["S", "2i", 0.2011, 0.1964, 0.6212], ["S", "2i", 0.2287, 0.0841, 0.1206], ["S", "2i", 0.273, 0.9118, 0.8759], ["S", "2i", 0.2995, 0.8029, 0.383], ["S", "2i", 0.3639, 0.5223, 0.6289], ["S", "2i", 0.4027, 0.4107, 0.1259], ["S", "2i", 0.4341, 0.2487, 0.875], ["S", "2i", 0.4621, 0.1372, 0.3726]], "relaxed_in": "r²SCAN", "starting_structure": "a guess, made by putting other elements into another crystal's structure, and relaxing or resizing it with learned potentials"}, "values": {"mean_charges_e": {"Zr": 2.04, "S": -1.19}, "charges_of_unlike_sites_e": {"Zr1": 2.09, "Zr2": 2.08, "Zr3": 2.1, "Zr4": 2.1, "Zr5": 2.01, "Zr6": 1.96, "Zr7": 2.04, "Zr8": 2.0, "S1": -1.26, "S2": -1.12, "S3": -1.25, "S4": -1.13, "S5": -1.12, "S6": -1.13, "S7": -1.23, "S8": -1.13, "S9": -1.28, "S10": -1.25, "S11": -1.12, "S12": -1.27}, "mean_basin_volumes_Å3": {"Zr": 12.9, "S": 27.5}}, "ground_state": {"method": "r²SCAN", "program": "our DFT code", "energy_above_hull_meV_per_atom": 10, "magnetic_order": "none"}, "run_times": {"this_property": ["Our DFT code, r²SCAN single point with Bader charges (38 atoms, 120 k-points): 75 s on 16 vCPUs (AMD EPYC)."]}}